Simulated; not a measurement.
{"material": "R-3m GeSb₂Te₄(0001) on Fddd RuAl₂(111)", "family": "junctions of semiconductors and insulators", "design": {"substrate": "RuAl2", "film": "GeSb2Te4", "fit": 1}, "method": "One abrupt interface between two stoichiometric slabs in vacuum, at 0 K, with the film strained to the substrate. Indices are on the axes of each space group's standard setting. Each crystal was relaxed beforehand in r²SCAN+rVV10 in VASP. The learned potential PET-MAD ranked its faces and endings, and with D3 chose the arrangement, and but for magnetic metals and some other magnets set the film's thinning and inner displacements and each slab's far face, which DFT holds as they are. r²SCAN+rVV10 in our DFT code (PAW, 480 eV, dipole correction) relaxed up to 6 Å on each side of the interface, and the same atoms of each slab alone, for up to three pairs of endings. The values are those of the pair with the highest work of separation less the cost of its two cuts, which is the potential's less what the bare slabs gain in DFT. Band edges are those of the unstrained bulk crystals in HSE06, plus any spin–orbit shift, lined up by the atoms' potentials in each slab's middle, and followed to the interface along any field there. The spin–orbit shifts of RuAl₂ and GeSb₂Te₄ are HSE06's own, on that build. They're how far the whole zone's edges move, against the mean potential, when the coupling is turned on.", "check_against_measurements": {"summary": "The valence offsets were compared with published measurements on 103 pairs, whatever face was measured, and the conduction offsets on 40, many of them derived from measured gaps. They were 0.91 and 0.93 eV off (root mean square). Half of the valence offsets were within 0.38 eV, but 19 missed by over 1 eV, and the worst by 3.9 eV. Sorted afterwards, those with a face that is said to be made neutral by a partly filled plane, or with a warning of a field, did no better than predicting no change, and those with a gap of over 6 eV were about 1.2 eV off. The work and the dipole are unchecked. About a fifth of the library was added after this comparison: most of its magnets, ordered alloys and semimetals, every crystal of over 24 atoms, and those with Pr, Nd or a noble gas.", "properties": {"valence offset": {"bar": "missed, with a mean error in a change of 0.92 eV, against a bar of 0.35 and 1.76 for predicting no change", "least_change_taken_as_resolved": "0.95 eV"}, "conduction offset": {"bar": "missed, with a mean error in a change of 0.70 eV, against a bar of 0.35 and 1.42 for predicting no change", "least_change_taken_as_resolved": "0.95 eV"}}}, "known_limit": "Our DFT code often warns that a k-mesh, which is shifted off Γ, lacks the crystal's symmetry. For 107 bulk crystals with that warning, the HSE06 gaps were within 0.1 eV of VASP's. Its effect on the slabs is untested.", "warnings": ["GeSb₂Te₄ is a small ordered cell, which stands for a crystal whose mixed atoms are usually disordered. Its gap and band edges may differ from a random one's by a few tenths of an eV.", "Nothing tests how far the two crystals would react in time, or whether this interface could be grown. Other faces, endings or oxygen contents can give very different values."], "caution": "Some of these results are doubtful; see the notes after them.", "substrate": {"formula": "RuAl2", "space_group": "Fddd", "lattice_lengths_A": [4.699, 7.963, 8.772], "face": "(111)", "cells_in_the_ending": 1, "outer_planes_before_relaxing": "Al, RuAl at 1.1 Å, RuAl at 2.3 Å", "on_the_relaxed_bare_face": "each element's outermost atom lies at a depth of 0.0 Å for Al and 1.1 Å for Ru", "hse06_gap_eV": 0.59, "r2scan_rvv10_gap_without_spin_orbit_coupling_eV": 0.18, "spin_orbit_coupling_included": true, "bare_ionisation_energy_eV": 4.01, "bare_electron_affinity_eV": 3.42}, "film": {"formula": "GeSb2Te4", "space_group": "R-3m", "lattice_lengths_A": [4.26, 4.26, 41.25], "face": "(0001)", "cells_in_the_ending": 1, "outer_planes_before_relaxing": "Te, Sb at 1.7 Å", "on_the_relaxed_bare_face": "each element's outermost atom lies at a depth of 0.0 Å for Te, 1.7 Å for Sb and 5.3 Å for Ge", "note": "The lattice lengths are the unstrained crystal's, and the bare levels the strained film's.", "hse06_gap_eV": 0.12, "r2scan_rvv10_gap_without_spin_orbit_coupling_eV": 0.31, "spin_orbit_coupling_included": true, "bare_ionisation_energy_eV": 4.62, "bare_electron_affinity_eV": 4.5}, "fit": "7 cells of GeSb₂Te₄(0001) on 5 of RuAl₂(111), with [10-10] along [2-1-1], in 111.7 Å² and 278 atoms; the film is strained by +5.0% and −3.3% in the plane and −0.6% along its normal", "values": {"valence_offset_eV": null, "conduction_offset_eV": null, "work_of_separation_J_per_m2": 1.3, "shortest_distance_across_A": 2.63, "interface_dipole_eV": null, "alignment": null}, "standard_errors": {"valence_offset_eV": null, "conduction_offset_eV": null, "interface_dipole_eV": null}, "definitions": {"valence_offset_eV": "The film's valence edge less the substrate's.", "conduction_offset_eV": "The film's conduction edge less the substrate's.", "work_of_separation_J_per_m2": "The energy to part the interface into two relaxed slabs, with the film still strained.", "shortest_distance_across_A": "The shortest distance between an atom of the substrate and one of the film.", "interface_dipole_eV": "How far joining raises the film's levels against the substrate's, from where a common vacuum level puts them.", "standard_errors": "Rough allowances for tied endings, a field in a slab, charge in r²SCAN's bands or a semimetal's gap on the k-mesh. They aren't statistical, and leave out the method's own error."}, "search": ["the learned potential PET-MAD, with D3's dispersion, relaxed 32 placings, and has a work of separation of 1.26 J/m² for this one", "RuAl₂ ends, before relaxing and in one cell of its face, in Al, RuAl at 1.1 Å, RuAl at 2.3 Å", "GeSb₂Te₄ ends, before relaxing and in one cell of its face, in Te, Sb at 1.7 Å"], "other_endings": [], "bonding": "shortest distance across 2.63 Å (Te–Al, the film's atom first); contacts within 1.17 times their covalent radii and 0.7 Å of both atoms' shortest: Te–Al 14.3 per nm² at 2.63–3.02 Å, Te–Ru 6.3 per nm² at 2.66–2.99 Å, Sb–Al 0.9 per nm² at 2.68 Å", "structure": {"cell_A": [[5.817, 4.83, 0.0], [-11.48, 9.661, 0.0], [0.0, 0.0, 61.44]], "symbols": "Al Al Ru Ru Al Al Al Al Ru Ru Al Al Al Al Ru Ru Al Al Al Al Ru Ru Al Al Al Al Ru Ru Al Al Al Al Ru Ru Al Al Al Al Ru Ru Al Al Al Al Ru Ru Al Al Al Al Ru Ru Al Al Al Al Ru Ru Al Al Al Al Ru Ru Al Al Al Al Ru Ru Al Al Al Al Ru Ru Al Al Al Al Ru Ru Al Al Al Al Ru Ru Al Al Al Al Ru Ru Al Al Al Al Ru Ru Al Al Al Al Ru Ru Al Al Al Al Ru Ru Al Al Al Al Ru Ru Al Al Al Al Ru Ru Al Al Al Al Ru Ru Al Al Al Al Ru Ru Al Al Al Al Ru Ru Al Al Al Al Ru Ru Al Al Al Al Ru Ru Al Al Al Al Ru Ru Al Al Al Al Ru Ru Al Al Al Al Ru Ru Al Al Al Al Ru Ru Al Al Te Sb Te Ge Te Sb Te Te Sb Te Ge Te Sb Te Te Sb Te Ge Te Sb Te Te Sb Te Ge Te Sb Te Te Sb Te Ge Te Sb Te Te Sb Te Ge Te Sb Te Te Sb Te Ge Te Sb Te Te Sb Te Ge Te Sb Te Te Sb Te Ge Te Sb Te Te Sb Te Ge Te Sb Te Te Sb Te Ge Te Sb Te Te Sb Te Ge Te Sb Te Te Sb Te Ge Te Sb Te Te Sb Te Ge Te Sb Te", "substrate_atoms": 180, "positions_from_the_learned_potential_A": [[-4.17, 12.6, 6.81], [-2.86, 9.86, 7.43], [-7.71, 7.37, 7.86], [-10.0, 9.3, 8.83], [-4.2, 11.52, 9.08], [-7.72, 8.78, 9.93], [-6.49, 11.04, 10.3], [-4.19, 13.02, 11.2], [-4.23, 10.47, 11.54], [-7.74, 7.63, 12.43], [-6.6, 9.91, 12.72], [-4.29, 11.9, 13.64], [-8.88, 9.33, 13.98], [-1.95, 11.32, 14.9], [-5.43, 13.6, 15.19], [-4.31, 10.76, 16.11], [-8.99, 8.21, 16.4], [-6.68, 10.21, 17.32], [-5.45, 12.47, 17.65], [-8.96, 9.63, 18.57], [-3.2, 11.91, 18.86], [-5.51, 13.9, 19.78], [-5.56, 11.35, 20.07], [-9.07, 8.51, 20.99], [-3.22, 10.77, 21.33], [-5.53, 12.76, 22.25], [-5.59, 10.21, 22.54], [-3.28, 12.2, 23.43], [-7.96, 9.67, 23.78], [-5.65, 11.6, 24.68], [-10.24, 9.03, 25.01], [-3.33, 11.1, 26.02], [-7.98, 8.52, 26.15], [-5.6, 10.43, 27.11], [-4.65, 12.79, 27.55], [-3.5, 9.62, 28.28], [-0.75, 7.77, 6.81], [0.57, 5.03, 7.43], [1.53, 7.37, 7.86], [-0.75, 9.3, 8.83], [-0.77, 6.69, 9.08], [-4.29, 3.95, 9.93], [-3.06, 6.21, 10.3], [-0.76, 8.19, 11.2], [-0.81, 5.64, 11.54], [1.5, 7.63, 12.43], [-3.18, 5.08, 12.72], [-0.86, 7.07, 13.64], [0.36, 9.33, 13.98], [1.48, 6.49, 14.9], [-2.0, 8.77, 15.19], [-0.89, 5.93, 16.11], [0.25, 8.21, 16.4], [-3.25, 5.38, 17.32], [-2.03, 7.64, 17.65], [-5.53, 4.8, 18.57], [0.23, 7.08, 18.86], [-2.08, 9.07, 19.78], [-2.13, 6.52, 20.07], [0.18, 8.51, 20.99], [0.21, 5.94, 21.33], [-2.1, 7.93, 22.25], [-2.16, 5.38, 22.54], [0.16, 7.36, 23.42], [-4.52, 4.83, 23.76], [-2.21, 6.79, 24.65], [-1.0, 9.06, 24.96], [0.13, 6.26, 25.92], [1.29, 8.57, 26.08], [-2.18, 5.72, 27.08], [-1.16, 7.99, 27.38], [-0.05, 5.23, 28.35], [-5.37, 7.77, 6.81], [-4.06, 5.03, 7.43], [-3.09, 7.37, 7.86], [-5.37, 9.3, 8.83], [-5.39, 6.69, 9.08], [-3.1, 8.78, 9.93], [-1.87, 11.04, 10.3], [-5.38, 8.19, 11.2], [-5.43, 5.64, 11.54], [-3.12, 7.63, 12.43], [-1.98, 9.91, 12.72], [-5.49, 7.07, 13.64], [-4.26, 9.33, 13.98], [-3.14, 6.49, 14.9], [-6.63, 8.77, 15.19], [-5.51, 5.93, 16.11], [-4.37, 8.21, 16.4], [-2.06, 10.21, 17.32], [-6.65, 7.64, 17.65], [-4.34, 9.63, 18.57], [-4.39, 7.08, 18.86], [-6.7, 9.07, 19.78], [-6.76, 6.52, 20.07], [-4.45, 8.51, 20.99], [-4.41, 5.94, 21.33], [-6.73, 7.93, 22.25], [-0.96, 10.21, 22.54], [-4.47, 7.37, 23.42], [-3.34, 9.67, 23.78], [-6.87, 6.79, 24.67], [-5.63, 9.03, 25.01], [-4.52, 6.29, 25.93], [-3.33, 8.53, 26.09], [-0.99, 10.45, 27.09], [-5.88, 7.94, 27.5], [-4.68, 4.94, 28.25], [2.68, 2.94, 6.81], [-7.49, 9.86, 7.43], [-6.52, 12.2, 7.86], [2.68, 4.47, 8.83], [-8.82, 11.52, 9.08], [-6.53, 13.61, 9.93], [0.37, 1.38, 10.3], [2.67, 3.36, 11.2], [-8.86, 10.47, 11.54], [-6.55, 12.46, 12.43], [0.25, 0.25, 12.72], [2.57, 2.24, 13.64], [3.79, 4.5, 13.98], [-6.57, 11.32, 14.9], [1.43, 3.94, 15.19], [-8.94, 10.76, 16.11], [3.68, 3.38, 16.4], [0.18, 0.55, 17.32], [1.4, 2.81, 17.65], [3.71, 4.8, 18.57], [-7.82, 11.91, 18.86], [1.35, 4.24, 19.78], [1.29, 1.69, 20.07], [3.61, 3.68, 20.99], [-7.84, 10.77, 21.33], [1.33, 3.1, 22.25], [-10.21, 10.21, 22.54], [-7.9, 12.21, 23.44], [4.72, 4.83, 23.76], [1.22, 1.95, 24.68], [2.43, 4.21, 25.04], [-7.92, 11.11, 26.0], [-6.76, 13.37, 26.15], [-10.21, 10.53, 27.05], [2.4, 3.2, 27.6], [-8.14, 9.68, 28.28], [-1.94, 2.94, 6.81], [5.19, 5.03, 7.43], [0.34, 2.54, 7.86], [-1.95, 4.47, 8.83], [-1.96, 1.86, 9.08], [0.33, 3.95, 9.93], [1.56, 6.21, 10.3], [-1.95, 3.36, 11.2], [3.82, 5.64, 11.54], [0.31, 2.8, 12.43], [1.45, 5.08, 12.72], [-2.06, 2.24, 13.64], [-0.83, 4.5, 13.98], [0.29, 1.66, 14.9], [-3.2, 3.94, 15.19], [3.74, 5.93, 16.11], [-0.94, 3.38, 16.4], [1.37, 5.38, 17.32], [-3.22, 2.81, 17.65], [-0.91, 4.8, 18.57], [-0.96, 2.25, 18.86], [-3.27, 4.24, 19.78], [2.49, 6.52, 20.07], [-1.02, 3.68, 20.99], [-0.99, 1.11, 21.33], [-3.3, 3.1, 22.25], [2.47, 5.38, 22.54], [-1.03, 2.55, 23.44], [0.11, 4.82, 23.76], [2.41, 6.79, 24.66], [-2.18, 4.23, 24.99], [-1.1, 1.43, 25.94], [0.08, 3.69, 26.27], [2.42, 5.71, 27.07], [-2.29, 3.24, 27.45], [4.59, 4.83, 28.29], [-1.97, 8.06, 54.63], [0.29, 7.1, 52.96], [0.1, 9.59, 50.96], [-1.74, 7.93, 49.31], [0.47, 7.0, 47.63], [-1.45, 5.38, 45.63], [-1.67, 7.9, 43.95], [0.37, 7.05, 41.0], [0.16, 9.57, 39.32], [-1.76, 7.94, 37.33], [0.45, 7.01, 35.65], [-1.49, 5.4, 34.12], [-1.43, 7.42, 31.85], [1.78, 7.32, 29.35], [0.48, 4.61, 54.63], [2.74, 3.65, 52.96], [2.55, 6.14, 50.96], [0.71, 4.48, 49.31], [2.92, 3.55, 47.63], [1.0, 1.93, 45.63], [0.78, 4.45, 43.95], [2.82, 3.6, 41.0], [2.61, 6.12, 39.32], [0.69, 4.49, 37.33], [2.9, 3.56, 35.65], [1.11, 2.0, 33.92], [0.13, 5.12, 31.06], [3.19, 3.72, 30.29], [-3.65, 3.92, 54.63], [-1.39, 2.96, 52.96], [-1.58, 5.45, 50.96], [-3.43, 3.79, 49.31], [-1.22, 2.86, 47.63], [2.68, 6.07, 45.63], [-3.35, 3.76, 43.95], [-1.31, 2.91, 41.0], [-1.52, 5.43, 39.32], [-3.45, 3.8, 37.33], [-1.23, 2.87, 35.65], [2.71, 5.96, 34.1], [-2.36, 3.81, 31.7], [0.0, 2.31, 28.94], [-8.55, 10.82, 54.63], [-6.29, 9.87, 52.96], [-6.48, 12.35, 50.96], [-8.33, 10.69, 49.31], [-6.11, 9.76, 47.63], [-8.03, 8.14, 45.63], [-8.25, 10.66, 43.95], [-6.21, 9.81, 41.0], [-6.42, 12.33, 39.32], [-8.35, 10.7, 37.33], [-6.13, 9.77, 35.65], [-7.94, 8.07, 33.77], [-8.14, 10.96, 31.95], [-5.96, 9.79, 29.93], [4.62, 5.3, 54.63], [-10.42, 9.18, 52.96], [0.87, 2.0, 50.96], [4.84, 5.17, 49.31], [-10.25, 9.07, 47.63], [-6.35, 12.28, 45.63], [4.91, 5.14, 43.95], [-10.34, 9.12, 41.0], [0.92, 1.98, 39.32], [4.82, 5.18, 37.33], [-10.26, 9.08, 35.65], [-6.22, 12.16, 33.78], [-1.09, 1.24, 32.09], [-10.02, 8.77, 30.15], [-6.1, 7.37, 54.63], [-3.84, 6.42, 52.96], [-4.03, 8.9, 50.96], [-5.88, 7.24, 49.31], [-3.66, 6.31, 47.63], [0.23, 9.52, 45.63], [-5.8, 7.21, 43.95], [-3.76, 6.36, 41.0], [-3.97, 8.88, 39.32], [-5.9, 7.25, 37.33], [-3.68, 6.32, 35.65], [0.28, 9.48, 33.89], [-5.6, 7.09, 32.26], [-3.24, 6.85, 29.42], [-4.42, 11.51, 54.63], [-2.16, 10.56, 52.96], [-8.16, 8.21, 50.96], [-4.19, 11.38, 49.31], [-1.98, 10.45, 47.63], [-3.9, 8.83, 45.63], [-4.12, 11.35, 43.95], [-2.08, 10.5, 41.0], [-8.11, 8.19, 39.32], [-4.21, 11.39, 37.33], [-2.0, 10.46, 35.65], [-3.92, 8.71, 34.04], [-3.93, 11.36, 31.96], [-1.49, 10.26, 29.91]], "relaxed_positions_A": [[-4.17, 12.6, 6.81], [-2.86, 9.86, 7.43], [-7.71, 7.37, 7.86], [-10.0, 9.3, 8.83], [-4.2, 11.52, 9.08], [-7.72, 8.78, 9.93], [-6.49, 11.04, 10.3], [-4.19, 13.02, 11.2], [-4.23, 10.47, 11.54], [-7.74, 7.63, 12.43], [-6.6, 9.91, 12.72], [-4.29, 11.9, 13.64], [-8.88, 9.33, 13.98], [-1.95, 11.32, 14.9], [-5.43, 13.6, 15.19], [-4.31, 10.76, 16.11], [-8.99, 8.21, 16.4], [-6.68, 10.21, 17.32], [-5.45, 12.47, 17.65], [-8.96, 9.63, 18.57], [-3.2, 11.91, 18.86], [-5.51, 13.9, 19.78], [-5.56, 11.35, 20.07], [-9.07, 8.51, 20.99], [-3.22, 10.77, 21.33], [-5.53, 12.76, 22.25], [-5.59, 10.21, 22.54], [-3.27, 12.2, 23.45], [-7.94, 9.68, 23.78], [-5.65, 11.63, 24.67], [-10.24, 9.05, 24.99], [-3.32, 11.14, 25.94], [-7.97, 8.56, 26.16], [-5.58, 10.51, 27.11], [-4.59, 12.88, 27.51], [-3.42, 10.08, 28.27], [-0.75, 7.77, 6.81], [0.57, 5.03, 7.43], [1.53, 7.37, 7.86], [-0.75, 9.3, 8.83], [-0.77, 6.69, 9.08], [-4.29, 3.95, 9.93], [-3.06, 6.21, 10.3], [-0.76, 8.19, 11.2], [-0.81, 5.64, 11.54], [1.5, 7.63, 12.43], [-3.18, 5.08, 12.72], [-0.86, 7.07, 13.64], [0.36, 9.33, 13.98], [1.48, 6.49, 14.9], [-2.0, 8.77, 15.19], [-0.89, 5.93, 16.11], [0.25, 8.21, 16.4], [-3.25, 5.38, 17.32], [-2.03, 7.64, 17.65], [-5.53, 4.8, 18.57], [0.23, 7.08, 18.86], [-2.08, 9.07, 19.78], [-2.13, 6.52, 20.07], [0.18, 8.51, 20.99], [0.21, 5.94, 21.33], [-2.1, 7.93, 22.25], [-2.16, 5.38, 22.54], [0.15, 7.36, 23.43], [-4.52, 4.83, 23.74], [-2.21, 6.81, 24.65], [-1.0, 9.1, 24.96], [0.15, 6.25, 25.89], [1.28, 8.57, 26.06], [-2.16, 5.73, 26.99], [-1.05, 8.01, 27.34], [-0.05, 5.24, 28.29], [-5.37, 7.77, 6.81], [-4.06, 5.03, 7.43], [-3.09, 7.37, 7.86], [-5.37, 9.3, 8.83], [-5.39, 6.69, 9.08], [-3.1, 8.78, 9.93], [-1.87, 11.04, 10.3], [-5.38, 8.19, 11.2], [-5.43, 5.64, 11.54], [-3.12, 7.63, 12.43], [-1.98, 9.91, 12.72], [-5.49, 7.07, 13.64], [-4.26, 9.33, 13.98], [-3.14, 6.49, 14.9], [-6.63, 8.77, 15.19], [-5.51, 5.93, 16.11], [-4.37, 8.21, 16.4], [-2.06, 10.21, 17.32], [-6.65, 7.64, 17.65], [-4.34, 9.63, 18.57], [-4.39, 7.08, 18.86], [-6.7, 9.07, 19.78], [-6.76, 6.52, 20.07], [-4.45, 8.51, 20.99], [-4.41, 5.94, 21.33], [-6.73, 7.93, 22.25], [-0.96, 10.21, 22.54], [-4.47, 7.38, 23.46], [-3.35, 9.66, 23.76], [-6.87, 6.83, 24.67], [-5.61, 9.07, 25.04], [-4.57, 6.27, 25.91], [-3.35, 8.49, 26.28], [-1.02, 10.49, 27.1], [-5.89, 7.99, 27.49], [-4.69, 4.9, 28.23], [2.68, 2.94, 6.81], [-7.49, 9.86, 7.43], [-6.52, 12.2, 7.86], [2.68, 4.47, 8.83], [-8.82, 11.52, 9.08], [-6.53, 13.61, 9.93], [0.37, 1.38, 10.3], [2.67, 3.36, 11.2], [-8.86, 10.47, 11.54], [-6.55, 12.46, 12.43], [0.25, 0.25, 12.72], [2.57, 2.24, 13.64], [3.79, 4.5, 13.98], [-6.57, 11.32, 14.9], [1.43, 3.94, 15.19], [-8.94, 10.76, 16.11], [3.68, 3.38, 16.4], [0.18, 0.55, 17.32], [1.4, 2.81, 17.65], [3.71, 4.8, 18.57], [-7.82, 11.91, 18.86], [1.35, 4.24, 19.78], [1.29, 1.69, 20.07], [3.61, 3.68, 20.99], [-7.84, 10.77, 21.33], [1.33, 3.1, 22.25], [-10.21, 10.21, 22.54], [-7.9, 12.22, 23.45], [4.73, 4.83, 23.76], [1.23, 1.97, 24.66], [2.45, 4.23, 25.05], [-7.9, 11.14, 25.98], [-6.74, 13.4, 26.15], [-10.16, 10.59, 27.02], [2.42, 3.22, 27.57], [-8.12, 9.76, 28.29], [-1.94, 2.94, 6.81], [5.19, 5.03, 7.43], [0.34, 2.54, 7.86], [-1.95, 4.47, 8.83], [-1.96, 1.86, 9.08], [0.33, 3.95, 9.93], [1.56, 6.21, 10.3], [-1.95, 3.36, 11.2], [3.82, 5.64, 11.54], [0.31, 2.8, 12.43], [1.45, 5.08, 12.72], [-2.06, 2.24, 13.64], [-0.83, 4.5, 13.98], [0.29, 1.66, 14.9], [-3.2, 3.94, 15.19], [3.74, 5.93, 16.11], [-0.94, 3.38, 16.4], [1.37, 5.38, 17.32], [-3.22, 2.81, 17.65], [-0.91, 4.8, 18.57], [-0.96, 2.25, 18.86], [-3.27, 4.24, 19.78], [2.49, 6.52, 20.07], [-1.02, 3.68, 20.99], [-0.99, 1.11, 21.33], [-3.3, 3.1, 22.25], [2.47, 5.38, 22.54], [-1.03, 2.55, 23.45], [0.11, 4.81, 23.75], [2.41, 6.8, 24.65], [-2.18, 4.23, 24.96], [-1.11, 1.43, 25.96], [0.07, 3.67, 26.27], [2.38, 5.74, 27.1], [-2.36, 3.25, 27.43], [4.56, 4.82, 28.31], [-1.88, 8.14, 54.73], [0.38, 7.18, 53.05], [0.19, 9.67, 51.05], [-1.65, 8.01, 49.41], [0.56, 7.08, 47.72], [-1.36, 5.45, 45.72], [-1.58, 7.97, 44.04], [0.46, 7.13, 41.1], [0.25, 9.64, 39.42], [-1.67, 8.02, 37.42], [0.54, 7.09, 35.74], [-1.34, 5.5, 34.23], [-1.8, 7.25, 31.94], [1.81, 7.4, 29.5], [0.57, 4.68, 54.73], [2.83, 3.73, 53.05], [2.64, 6.22, 51.05], [0.8, 4.56, 49.41], [3.01, 3.63, 47.72], [1.09, 2.0, 45.72], [0.87, 4.52, 44.04], [2.91, 3.68, 41.1], [2.7, 6.19, 39.42], [0.78, 4.57, 37.42], [2.99, 3.64, 35.74], [1.14, 1.97, 34.04], [-0.19, 5.08, 30.96], [3.13, 3.76, 30.34], [-3.56, 3.99, 54.73], [-1.3, 3.04, 53.05], [-1.49, 5.53, 51.05], [-3.34, 3.87, 49.41], [-1.13, 2.94, 47.72], [2.77, 6.14, 45.72], [-3.26, 3.83, 44.04], [-1.22, 2.99, 41.1], [-1.43, 5.5, 39.42], [-3.36, 3.88, 37.42], [-1.14, 2.95, 35.74], [2.72, 5.97, 34.17], [-2.39, 3.5, 31.83], [0.01, 2.27, 28.91], [-8.46, 10.9, 54.73], [-6.2, 9.94, 53.05], [-6.39, 12.43, 51.05], [-8.24, 10.77, 49.41], [-6.02, 9.84, 47.72], [-7.94, 8.22, 45.72], [-8.16, 10.73, 44.04], [-6.12, 9.89, 41.1], [-6.33, 12.4, 39.42], [-8.26, 10.78, 37.42], [-6.04, 9.85, 35.74], [-7.91, 8.15, 34.01], [-7.91, 11.04, 32.0], [-5.93, 9.92, 29.93], [4.71, 5.37, 54.73], [-10.33, 9.25, 53.05], [0.96, 2.08, 51.05], [4.93, 5.25, 49.41], [-10.16, 9.15, 47.72], [-6.26, 12.36, 45.72], [5.0, 5.21, 44.04], [-10.25, 9.2, 41.1], [1.01, 2.05, 39.42], [4.91, 5.26, 37.42], [-10.17, 9.16, 35.74], [-6.14, 12.21, 33.92], [-1.0, 0.96, 32.26], [-9.97, 8.89, 30.2], [-6.01, 7.44, 54.73], [-3.75, 6.49, 53.05], [-3.94, 8.98, 51.05], [-5.79, 7.32, 49.41], [-3.57, 6.39, 47.72], [0.32, 9.6, 45.72], [-5.71, 7.28, 44.04], [-3.67, 6.44, 41.1], [-3.88, 8.95, 39.42], [-5.81, 7.33, 37.42], [-3.59, 6.4, 35.74], [0.4, 9.67, 34.06], [-4.81, 6.97, 32.25], [-3.36, 7.16, 28.91], [-4.32, 11.59, 54.73], [-2.06, 10.63, 53.05], [-8.07, 8.29, 51.05], [-4.1, 11.46, 49.41], [-1.89, 10.53, 47.72], [-3.81, 8.91, 45.72], [-4.03, 11.42, 44.04], [-1.99, 10.58, 41.1], [-8.02, 8.26, 39.42], [-4.12, 11.47, 37.42], [-1.91, 10.54, 35.74], [-3.84, 8.83, 34.19], [-3.61, 11.54, 31.96], [-1.49, 10.41, 30.02]], "largest_force_eV_per_A": 0.077}, "notes_on_the_results": {"warnings": ["Alone, the slab of RuAl₂ has states deep in its gap, as a face that isn't fully reconstructed does. Its bare levels, the dipole and the work may therefore be far from a real surface's, and so may the line-up where the crystals hardly bond.", "Spin–orbit coupling may close or invert GeSb₂Te₄'s gap, so its edges may be out by a few tenths of an eV.", "The joined cell has rearranged, moving an atom of Te in GeSb₂Te₄ by 1.9 Å, and another search could end elsewhere.", "The comparison with measurements had no search of the whole zone, and took every spin–orbit shift from r²SCAN, so it doesn't test how the edges of RuAl₂ and GeSb₂Te₄ are found here."], "why_null": "Values of valence_offset_eV, conduction_offset_eV, interface_dipole_eV and alignment that aren't known to be sound are left out."}, "run_times": ["structure search with the learned potential PET-MAD and D3 (278 atoms): 513 s on 16 vCPUs (Intel Xeon).", "r²SCAN+rVV10 potentials and edges of a bulk crystal in our DFT code, 2 runs (6 to 7 atoms): 6 to 18 s each on 16 vCPUs (AMD EPYC, Intel Xeon).", "HSE06 band edges of a bulk crystal in our DFT code, 2 runs (6 to 7 atoms): 12 to 31 s each on 16 vCPUs (AMD EPYC, Intel Xeon).", "r²SCAN+rVV10 relaxation of a slab in our DFT code, 3 runs (98 to 278 atoms): 132 to 2,526 s each on 16 vCPUs (Intel Xeon).", "r²SCAN+rVV10 single point of a slab in our DFT code (278 atoms): 401 s on 60 vCPUs (Intel Xeon).", "r²SCAN+rVV10 single point of a slab in our DFT code, 2 runs (98 to 180 atoms): 166 to 174 s each on 16 vCPUs (Intel Xeon).", "HSE06 band edges of RuAl₂, at listed points and over the zone, in our DFT code (6 atoms): 12 s on 16 vCPUs (AMD EPYC).", "HSE06 band edges of RuAl₂ over the zone, without and with spin–orbit coupling, each started from r²SCAN, in our DFT code (6 atoms): 139 s on 16 vCPUs (Intel Xeon).", "HSE06 band edges of GeSb₂Te₄, at listed points and over the zone, in our DFT code (7 atoms): 35 s on 16 vCPUs (Intel Xeon).", "HSE06 band edges of GeSb₂Te₄ over the zone, without and with spin–orbit coupling, each started from r²SCAN, in our DFT code (7 atoms): 131 s on 16 vCPUs (Intel Xeon)."]}